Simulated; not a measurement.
{"material": "R-3c Fe₂O₃(0001) on P6₃mc CdSe(0001)A", "family": "junctions of semiconductors and insulators", "design": {"substrate": "CdSe", "film": "Fe2O3", "fit": 1}, "method": "One abrupt interface between two stoichiometric slabs in vacuum, at 0 K, with the film strained to the substrate. Indices are on the axes of each space group's standard setting. Each crystal was relaxed beforehand in r²SCAN+rVV10 in VASP. The learned potential PET-MAD ranked its faces and endings, and with D3 chose the arrangement, and but for magnetic metals and some other magnets set the film's thinning and inner displacements and each slab's far face, which DFT holds as they are. r²SCAN+rVV10 in our DFT code (PAW, 480 eV, dipole correction) relaxed up to 6 Å on each side of the interface, and the same atoms of each slab alone, for up to three pairs of endings. The values are those of the pair with the highest work of separation less the cost of its two cuts, which is the potential's less what the bare slabs gain in DFT. Band edges are those of the unstrained bulk crystals in HSE06, plus any spin–orbit shift from r²SCAN in VASP, lined up by the atoms' potentials in each slab's middle, and followed to the interface along any field there.", "check_against_measurements": {"summary": "The valence offsets were compared with published measurements on 103 pairs, whatever face was measured, and the conduction offsets on 40, many of them derived from measured gaps. They were 0.91 and 0.93 eV off (root mean square). Half of the valence offsets were within 0.38 eV, but 19 missed by over 1 eV, and the worst by 3.9 eV. Sorted afterwards, those with a face that is said to be made neutral by a partly filled plane, or with a warning of a field, did no better than predicting no change, and those with a gap of over 6 eV were about 1.2 eV off. The work and the dipole are unchecked. About a fifth of the library was added after this comparison: most of its magnets, ordered alloys and semimetals, every crystal of over 24 atoms, and those with Pr, Nd or a noble gas.", "properties": {"valence offset": {"bar": "missed, with a mean error in a change of 0.92 eV, against a bar of 0.35 and 1.76 for predicting no change", "least_change_taken_as_resolved": "0.95 eV"}, "conduction offset": {"bar": "missed, with a mean error in a change of 0.70 eV, against a bar of 0.35 and 1.42 for predicting no change", "least_change_taken_as_resolved": "0.95 eV"}}}, "known_limit": "Our DFT code often warns that a k-mesh, which is shifted off Γ, lacks the crystal's symmetry. For 107 bulk crystals with that warning, the HSE06 gaps were within 0.1 eV of VASP's. Its effect on the slabs is untested.", "warnings": ["HSE06 can miss a magnet's gap by over 1 eV. It makes those of iron(III)'s and chromium(III)'s oxides too wide, and those of manganese(II)'s compounds too narrow.", "Nothing tests how far the two crystals would react in time, or whether this interface could be grown. Other faces, endings or oxygen contents can give very different values."], "caution": "Some of these results are doubtful; see the notes after them.", "substrate": {"formula": "CdSe", "space_group": "P6_3mc", "lattice_lengths_A": [4.328, 4.328, 7.049], "face": "(0001)A", "cells_in_the_ending": 4, "outer_planes_before_relaxing": "Cd₃, Se₄ at 0.9 Å", "on_the_relaxed_bare_face": "each element's outermost atom lies at a depth of 0.0 Å for Se and 0.0 Å for Cd", "hse06_gap_eV": 1.46, "r2scan_rvv10_gap_without_spin_orbit_coupling_eV": 1.08, "spin_orbit_coupling_included": true, "bare_ionisation_energy_eV": 5.75, "bare_electron_affinity_eV": 4.29}, "film": {"formula": "Fe2O3", "space_group": "R-3c", "lattice_lengths_A": [4.993, 4.993, 13.698], "face": "(0001)", "cells_in_the_ending": 1, "outer_planes_before_relaxing": "Fe, O₃ at 0.8 Å, Fe at 1.7 Å, Fe at 2.3 Å", "on_the_relaxed_bare_face": "each element's outermost atom lies at a depth of 0.0 Å for Fe and 0.3 Å for O", "space_group_note": "The group is that without the spins. The cell was relaxed in a magnetic order of lower symmetry.", "note": "The lattice lengths are the unstrained crystal's, and the bare levels the strained film's.", "hse06_gap_eV": 3.44, "r2scan_rvv10_gap_without_spin_orbit_coupling_eV": 1.54, "spin_orbit_coupling_included": false, "bare_ionisation_energy_eV": 5.94, "bare_electron_affinity_eV": 2.5}, "fit": "3 cells of Fe₂O₃(0001) on 4 of CdSe(0001)A, with [1-100] along [11-20], in 64.9 Å² and 206 atoms; the film is strained by +0.1% and +0.1% in the plane and −0.1% along its normal", "values": {"valence_offset_eV": -0.96, "conduction_offset_eV": 1.02, "work_of_separation_J_per_m2": 1.11, "shortest_distance_across_A": 2.34, "interface_dipole_eV": -0.77, "alignment": "straddling (type I), with the lower conduction edge in CdSe and the higher valence edge in CdSe"}, "standard_errors": {}, "definitions": {"valence_offset_eV": "The film's valence edge less the substrate's.", "conduction_offset_eV": "The film's conduction edge less the substrate's.", "work_of_separation_J_per_m2": "The energy to part the interface into two relaxed slabs, with the film still strained.", "shortest_distance_across_A": "The shortest distance between an atom of the substrate and one of the film.", "interface_dipole_eV": "How far joining raises the film's levels against the substrate's, from where a common vacuum level puts them."}, "search": ["the learned potential PET-MAD, with D3's dispersion, relaxed 32 placings of 2 pairs of endings, and has a work of separation of 0.97 J/m² for this one", "CdSe(0001)A is made neutral by a partly filled outer plane, and ends, before relaxing and in 4 cells of its face, in Cd₃, Se₄ at 0.9 Å", "Fe₂O₃ ends, before relaxing and in one cell of its face, in Fe, O₃ at 0.8 Å, Fe at 1.7 Å, Fe at 2.3 Å", "the potential has no spin, and was given Ga in place of Fe"], "other_endings": ["in the same DFT with CdSe ending in Se, Cd₄ at 2.7 Å, which ranks 1.00 J/m² behind: valence offset +0.42 eV, conduction offset +2.41 eV, dipole +0.15 eV and work of separation 0.39 J/m², with a bare ionisation energy of 6.22 eV for CdSe and Fe–Se nearest across (its joined cell's furthest atom, of Se, moved 2.75 Å; less sure, for a field in a slab, charge in r²SCAN's own bands, a rearranged joined cell, a rearranged bare slab and an unsettled relaxation)"], "bonding": "shortest distance across 2.34 Å (O–Cd, the film's atom first); contacts within 1.17 times their covalent radii and 0.7 Å of both atoms' shortest: O–Cd 6.2 per nm² at 2.34–2.42 Å, Fe–Se 4.6 per nm² at 2.44–2.47 Å, Fe–Cd 1.5 per nm² at 3.01 Å", "magnetism": ["bulk Fe₂O₃ is antiferromagnetic, with 3.9 µB on Fe, which came lowest from 10 collinear starts in VASP's r²SCAN before it was relaxed, by 102 meV for each magnetic atom; longer and non-collinear orders weren't tried, and the real crystal's may differ", "in our DFT code's spheres, which differ from VASP's, its magnetic atoms nearest the interface have 3.4 µB on Fe, against 3.3 µB on Fe at the bare face; inside the slab they have 3.7 µB on Fe", "Fe₂O₃'s cells are counted as magnetic ones, and its slab's moments needn't cancel", "with spins started as in the bulk, the joined cell has 0.0 µB, and its parts 0.0"], "moments_of_the_structures_atoms_bohr_magnetons": [0.0, 0.0, 0.0, 0.0, 0.0, 0.0, 0.0, 0.0, 0.0, 0.0, 0.0, 0.0, 0.0, 0.0, 0.0, 0.0, 0.0, 0.0, 0.0, 0.0, 0.0, 0.0, 0.0, 0.0, 0.0, 0.0, 0.0, 0.0, 0.0, 0.0, 0.0, 0.0, 0.0, 0.0, 0.0, 0.0, 0.0, 0.0, 0.0, 0.0, 0.0, 0.01, 0.01, 0.01, 0.01, 0.01, 0.01, -0.0, 0.01, 0.08, 0.08, 0.0, 0.07, 0.0, 0.0, 0.0, 3.33, -0.02, -0.01, -0.02, -3.63, -3.76, 0.03, 0.03, 0.03, 3.68, 3.72, 0.0, 0.0, 0.0, -3.7, -3.7, -0.0, -0.0, -0.0, 3.71, 3.71, -0.0, -0.0, -0.0, -3.7, -3.7, -0.0, -0.0, -0.0, 3.71, 3.71, -0.0, -0.0, -0.0, -3.7, -3.7, -0.0, -0.0, -0.0, 3.72, 3.68, -0.01, 0.0, 0.0, -3.71, -3.71, -0.04, -0.0, -0.02, 3.39, 3.33, -0.02, -0.01, -0.02, -3.63, -3.76, 0.03, 0.03, 0.03, 3.68, 3.72, 0.0, 0.0, 0.0, -3.7, -3.7, -0.0, -0.0, -0.0, 3.71, 3.71, -0.0, -0.0, -0.0, -3.7, -3.7, -0.0, -0.0, -0.0, 3.71, 3.71, -0.0, -0.0, -0.0, -3.7, -3.7, 0.0, 0.0, 0.0, 3.72, 3.68, 0.0, -0.01, -0.0, -3.72, -3.62, -0.01, -0.02, -0.01, 3.37, 3.33, -0.02, -0.01, -0.02, -3.63, -3.76, 0.03, 0.03, 0.03, 3.68, 3.72, 0.0, 0.0, 0.0, -3.7, -3.7, -0.0, -0.0, -0.0, 3.71, 3.71, -0.0, -0.0, -0.0, -3.7, -3.7, -0.0, -0.0, -0.0, 3.71, 3.71, -0.0, -0.0, -0.0, -3.7, -3.7, 0.0, 0.0, 0.0, 3.7, 3.68, 0.0, 0.01, 0.0, -3.71, -3.7, -0.01, -0.02, -0.02, 3.37], "structure": {"cell_A": [[8.657, 0.0, 0.0], [-4.328, 7.497, 0.0], [0.0, 0.0, 60.48]], "symbols": "Cd Se Se Se Se Cd Cd Cd Cd Se Se Se Se Cd Cd Cd Cd Se Se Se Se Cd Cd Cd Cd Se Se Se Se Cd Cd Cd Cd Se Se Se Se Cd Cd Cd Cd Se Se Se Se Cd Cd Cd Cd Se Se Se Se Cd Cd Cd Fe O O O Fe Fe O O O Fe Fe O O O Fe Fe O O O Fe Fe O O O Fe Fe O O O Fe Fe O O O Fe Fe O O O Fe Fe O O O Fe Fe O O O Fe Fe O O O Fe Fe O O O Fe Fe O O O Fe Fe O O O Fe Fe O O O Fe Fe O O O Fe Fe O O O Fe Fe O O O Fe Fe O O O Fe Fe O O O Fe Fe O O O Fe Fe O O O Fe Fe O O O Fe Fe O O O Fe Fe O O O Fe Fe O O O Fe Fe O O O Fe Fe O O O Fe Fe O O O Fe Fe O O O Fe", "substrate_atoms": 56, "positions_from_the_learned_potential_A": [[6.49, 3.73, 7.56], [6.5, 1.34, 8.59], [4.42, 4.94, 8.6], [2.17, 1.25, 8.36], [-0.09, 4.95, 8.58], [2.17, 6.24, 9.26], [4.15, 2.38, 9.56], [-2.16, 6.46, 9.56], [0.19, 2.4, 9.56], [2.16, 6.25, 11.97], [4.32, 2.49, 12.18], [-2.16, 6.26, 12.18], [0.01, 2.49, 12.18], [6.49, 1.25, 12.98], [4.33, 5.0, 12.98], [2.16, 1.25, 12.98], [0.0, 5.0, 12.98], [6.49, 1.25, 15.64], [4.33, 5.0, 15.64], [2.16, 1.25, 15.64], [0.0, 5.0, 15.64], [2.16, 6.25, 16.51], [4.33, 2.5, 16.51], [-2.16, 6.25, 16.51], [0.0, 2.5, 16.51], [2.16, 6.25, 19.16], [4.33, 2.5, 19.16], [-2.16, 6.25, 19.16], [0.0, 2.5, 19.16], [6.49, 1.25, 20.03], [4.33, 5.0, 20.03], [2.16, 1.25, 20.03], [0.0, 5.0, 20.03], [6.49, 1.25, 22.69], [4.33, 5.0, 22.69], [2.16, 1.25, 22.69], [0.0, 5.0, 22.69], [2.16, 6.25, 23.56], [4.33, 2.5, 23.56], [-2.16, 6.25, 23.56], [0.0, 2.5, 23.56], [2.34, 6.19, 26.22], [4.27, 2.6, 26.21], [-1.82, 6.19, 26.19], [-0.06, 2.38, 26.17], [6.35, 1.2, 26.95], [4.67, 5.08, 27.12], [2.15, 1.18, 26.99], [0.34, 4.81, 27.19], [5.34, 1.2, 29.59], [4.01, 5.68, 29.61], [1.77, 1.25, 29.55], [-0.4, 4.27, 29.64], [3.26, 3.34, 30.46], [-1.02, 6.66, 30.4], [7.84, 1.08, 30.52], [1.96, 1.13, 52.92], [6.35, 0.4, 52.79], [0.39, 0.3, 52.79], [-0.87, 2.69, 52.79], [4.84, 6.13, 51.9], [7.73, 1.13, 51.55], [-2.47, 6.9, 50.55], [3.51, 6.91, 50.55], [4.84, 4.59, 50.55], [1.96, 6.13, 49.7], [4.84, 6.13, 49.13], [0.65, 0.39, 48.31], [-1.08, 2.87, 48.31], [-2.36, 5.13, 48.31], [7.73, 1.13, 47.48], [1.96, 1.13, 46.86], [0.38, 1.87, 46.03], [6.44, 1.89, 46.03], [3.39, 7.13, 46.03], [4.84, 6.13, 45.21], [7.73, 1.13, 44.57], [3.54, 5.39, 43.75], [-2.52, 5.37, 43.75], [0.53, 0.13, 43.75], [1.96, 6.13, 42.92], [4.84, 6.13, 42.3], [3.26, 6.87, 41.47], [0.66, 1.89, 41.47], [-2.38, 7.13, 41.47], [7.73, 1.13, 40.65], [1.96, 1.13, 40.01], [6.42, 0.39, 39.19], [0.36, 0.37, 39.19], [-0.92, 2.63, 39.19], [4.84, 6.13, 38.36], [7.73, 1.13, 37.74], [-2.51, 6.87, 36.91], [3.55, 6.89, 36.91], [4.83, 4.63, 36.91], [1.95, 6.13, 36.1], [4.83, 6.13, 35.51], [0.64, 0.38, 34.65], [-1.04, 2.85, 34.73], [-2.38, 5.18, 34.71], [7.74, 1.15, 33.79], [1.93, 1.13, 33.28], [0.43, 1.95, 32.39], [6.48, 1.97, 32.51], [3.38, 7.09, 32.42], [4.81, 6.03, 31.91], [6.29, 3.63, 52.92], [2.02, 2.9, 52.79], [4.72, 2.8, 52.79], [3.46, 5.19, 52.79], [4.84, 1.13, 51.9], [3.4, 3.63, 51.55], [6.18, 1.9, 50.55], [3.51, 1.91, 50.55], [0.51, 7.09, 50.55], [1.96, 1.13, 49.7], [4.84, 1.13, 49.13], [4.98, 2.89, 48.31], [3.25, 5.37, 48.31], [6.3, 0.13, 48.31], [3.4, 3.63, 47.48], [6.29, 3.63, 46.86], [4.7, 4.37, 46.03], [2.11, 4.39, 46.03], [3.39, 2.13, 46.03], [4.84, 1.13, 45.21], [3.4, 3.63, 44.57], [3.54, 0.39, 43.75], [6.14, 0.37, 43.75], [4.85, 2.63, 43.75], [1.96, 1.13, 42.92], [4.84, 1.13, 42.3], [3.26, 1.87, 41.47], [4.99, 4.39, 41.47], [6.28, 2.13, 41.47], [3.4, 3.63, 40.65], [6.29, 3.63, 40.01], [2.1, 2.89, 39.19], [4.69, 2.87, 39.19], [3.41, 5.13, 39.19], [4.84, 1.13, 38.36], [3.4, 3.63, 37.74], [6.15, 1.87, 36.91], [3.55, 1.89, 36.91], [0.5, 7.13, 36.91], [1.96, 1.13, 36.1], [4.84, 1.13, 35.51], [4.94, 2.86, 34.69], [3.28, 5.36, 34.65], [6.29, 0.16, 34.66], [3.4, 3.62, 33.76], [6.29, 3.64, 33.4], [4.76, 4.3, 32.48], [2.08, 4.43, 32.38], [3.39, 2.05, 32.41], [4.95, 1.15, 32.02], [1.96, 6.13, 52.92], [-2.31, 5.4, 52.79], [0.39, 5.3, 52.79], [3.46, 0.19, 52.79], [0.52, 3.63, 51.9], [-0.93, 6.13, 51.55], [1.86, 4.4, 50.55], [-0.82, 4.41, 50.55], [0.51, 2.09, 50.55], [6.29, 3.63, 49.7], [0.51, 3.63, 49.13], [0.65, 5.39, 48.31], [3.25, 0.37, 48.31], [1.97, 2.63, 48.31], [-0.93, 6.13, 47.48], [1.96, 6.13, 46.86], [0.38, 6.87, 46.03], [-2.22, 6.89, 46.03], [-0.94, 4.63, 46.03], [0.52, 3.63, 45.21], [-0.93, 6.13, 44.57], [-0.79, 2.89, 43.75], [1.81, 2.87, 43.75], [0.53, 5.13, 43.75], [6.29, 3.63, 42.92], [0.51, 3.63, 42.3], [-1.07, 4.37, 41.47], [0.66, 6.89, 41.47], [1.95, 4.63, 41.47], [-0.93, 6.13, 40.65], [1.96, 6.13, 40.01], [-2.23, 5.39, 39.19], [0.36, 5.37, 39.19], [3.41, 0.13, 39.19], [0.51, 3.63, 38.36], [-0.93, 6.13, 37.74], [1.82, 4.37, 36.91], [-0.78, 4.39, 36.91], [0.5, 2.13, 36.91], [6.29, 3.63, 36.14], [0.52, 3.64, 35.5], [0.65, 5.38, 34.68], [3.27, 0.36, 34.64], [1.96, 2.66, 34.64], [-0.93, 6.13, 33.78], [1.97, 6.13, 33.3], [0.43, 6.87, 32.42], [-2.3, 6.93, 32.36], [-1.0, 4.62, 32.59], [0.44, 3.75, 31.91]], "relaxed_positions_A": [[6.49, 3.73, 7.56], [6.5, 1.34, 8.59], [4.42, 4.94, 8.6], [2.17, 1.25, 8.36], [-0.09, 4.95, 8.58], [2.17, 6.24, 9.26], [4.15, 2.38, 9.56], [-2.16, 6.46, 9.56], [0.19, 2.4, 9.56], [2.16, 6.25, 11.97], [4.32, 2.49, 12.18], [-2.16, 6.26, 12.18], [0.01, 2.49, 12.18], [6.49, 1.25, 12.98], [4.33, 5.0, 12.98], [2.16, 1.25, 12.98], [0.0, 5.0, 12.98], [6.49, 1.25, 15.64], [4.33, 5.0, 15.64], [2.16, 1.25, 15.64], [0.0, 5.0, 15.64], [2.16, 6.25, 16.51], [4.33, 2.5, 16.51], [-2.16, 6.25, 16.51], [0.0, 2.5, 16.51], [2.16, 6.25, 19.16], [4.33, 2.5, 19.16], [-2.16, 6.25, 19.16], [0.0, 2.5, 19.16], [6.49, 1.25, 20.03], [4.33, 5.0, 20.03], [2.16, 1.25, 20.03], [0.0, 5.0, 20.03], [6.49, 1.25, 22.69], [4.33, 5.0, 22.69], [2.16, 1.25, 22.69], [0.0, 5.0, 22.69], [2.16, 6.25, 23.56], [4.33, 2.5, 23.56], [-2.16, 6.25, 23.56], [0.0, 2.5, 23.56], [2.33, 6.19, 26.2], [4.27, 2.61, 26.19], [-1.84, 6.2, 26.18], [-0.07, 2.38, 26.17], [6.35, 1.19, 26.95], [4.65, 5.08, 27.08], [2.15, 1.2, 26.97], [0.32, 4.83, 27.14], [5.4, 1.18, 29.54], [3.99, 5.64, 29.56], [1.77, 1.25, 29.55], [-0.41, 4.3, 29.6], [3.23, 3.33, 30.45], [-1.03, 6.68, 30.38], [7.87, 1.07, 30.52], [1.96, 1.14, 53.01], [6.35, 0.41, 52.88], [0.39, 0.31, 52.88], [-0.87, 2.7, 52.88], [4.84, 6.14, 51.99], [7.73, 1.14, 51.64], [-2.48, 6.9, 50.64], [3.51, 6.91, 50.64], [4.84, 4.59, 50.64], [1.96, 6.13, 49.79], [4.84, 6.13, 49.22], [0.65, 0.4, 48.4], [-1.08, 2.88, 48.4], [-2.36, 5.14, 48.4], [7.73, 1.14, 47.57], [1.95, 1.14, 46.95], [0.37, 1.88, 46.12], [6.43, 1.9, 46.12], [3.39, 7.13, 46.12], [4.84, 6.13, 45.3], [7.73, 1.14, 44.66], [3.54, 5.39, 43.84], [-2.52, 5.37, 43.84], [0.52, 0.14, 43.84], [1.95, 6.13, 43.01], [4.84, 6.13, 42.39], [3.26, 6.87, 41.56], [0.66, 1.9, 41.56], [-2.38, 7.13, 41.56], [7.73, 1.14, 40.74], [1.96, 1.14, 40.1], [6.42, 0.4, 39.28], [0.36, 0.38, 39.28], [-0.92, 2.64, 39.28], [4.84, 6.13, 38.45], [7.73, 1.14, 37.83], [-2.51, 6.87, 37.0], [3.55, 6.89, 37.0], [4.83, 4.63, 37.0], [1.95, 6.13, 36.16], [4.83, 6.14, 35.55], [0.63, 0.37, 34.69], [-1.04, 2.84, 34.77], [-2.36, 5.19, 34.75], [7.74, 1.14, 33.83], [1.93, 1.13, 33.26], [0.44, 1.96, 32.39], [6.46, 1.97, 32.51], [3.4, 7.08, 32.42], [4.81, 6.03, 31.84], [6.28, 3.64, 53.01], [2.02, 2.91, 52.88], [4.72, 2.81, 52.88], [3.46, 5.2, 52.88], [4.84, 1.14, 51.99], [3.4, 3.63, 51.64], [6.18, 1.9, 50.64], [3.51, 1.91, 50.64], [0.51, 7.09, 50.64], [1.96, 1.14, 49.79], [4.84, 1.14, 49.22], [4.98, 2.9, 48.4], [3.25, 5.37, 48.4], [6.29, 0.14, 48.4], [3.4, 3.64, 47.57], [6.28, 3.64, 46.95], [4.7, 4.38, 46.12], [2.11, 4.39, 46.12], [3.39, 2.14, 46.12], [4.84, 1.14, 45.3], [3.4, 3.63, 44.66], [3.54, 0.4, 43.84], [6.13, 0.38, 43.84], [4.85, 2.64, 43.84], [1.95, 1.14, 43.01], [4.84, 1.14, 42.39], [3.26, 1.88, 41.56], [4.99, 4.39, 41.56], [6.27, 2.14, 41.56], [3.4, 3.63, 40.74], [6.28, 3.63, 40.1], [2.09, 2.9, 39.28], [4.69, 2.88, 39.28], [3.41, 5.14, 39.28], [4.84, 1.14, 38.45], [3.4, 3.64, 37.83], [6.14, 1.88, 37.0], [3.55, 1.9, 37.0], [0.5, 7.13, 37.0], [1.96, 1.14, 36.16], [4.84, 1.13, 35.54], [4.93, 2.87, 34.74], [3.29, 5.35, 34.69], [6.29, 0.18, 34.7], [3.39, 3.63, 33.79], [6.29, 3.64, 33.4], [4.77, 4.33, 32.49], [2.06, 4.43, 32.37], [3.4, 2.04, 32.4], [4.95, 1.15, 31.94], [1.96, 6.13, 53.01], [-2.31, 5.4, 52.88], [0.39, 5.3, 52.88], [3.46, 0.2, 52.88], [0.51, 3.64, 51.99], [-0.93, 6.13, 51.64], [1.85, 4.4, 50.64], [-0.82, 4.41, 50.64], [0.51, 2.09, 50.64], [6.28, 3.63, 49.79], [0.51, 3.64, 49.22], [0.65, 5.39, 48.4], [3.25, 0.38, 48.4], [1.97, 2.64, 48.4], [-0.93, 6.13, 47.57], [1.95, 6.13, 46.95], [0.37, 6.87, 46.12], [-2.22, 6.89, 46.12], [-0.94, 4.63, 46.12], [0.51, 3.63, 45.3], [-0.93, 6.13, 44.66], [-0.79, 2.9, 43.84], [1.8, 2.88, 43.84], [0.52, 5.14, 43.84], [6.28, 3.64, 43.01], [0.51, 3.64, 42.39], [-1.07, 4.38, 41.56], [0.66, 6.89, 41.56], [1.94, 4.63, 41.56], [-0.93, 6.13, 40.74], [1.96, 6.13, 40.1], [-2.23, 5.39, 39.28], [0.36, 5.37, 39.28], [3.41, 0.14, 39.28], [0.51, 3.64, 38.45], [-0.93, 6.13, 37.83], [1.82, 4.38, 37.0], [-0.78, 4.39, 37.0], [0.5, 2.14, 37.0], [6.29, 3.63, 36.2], [0.52, 3.64, 35.54], [0.63, 5.38, 34.71], [3.28, 0.37, 34.68], [1.96, 2.68, 34.68], [-0.93, 6.14, 33.81], [1.96, 6.12, 33.28], [0.43, 6.89, 32.41], [-2.31, 6.92, 32.36], [-0.96, 4.58, 32.59], [0.44, 3.74, 31.84]], "largest_force_eV_per_A": 0.069}, "notes_on_the_results": {"warnings": ["The slab of CdSe carries a field, by which its levels are put 0.20 eV higher at the interface than in its middle. The values are less sure for that.", "CdSe's bare levels, and so the dipole, are those of its partly filled plane, and may be far from a real surface's. So may the line-up, where the crystals hardly bond.", "The joined cell has rearranged, moving an atom of Cd in CdSe by 1.6 Å, and another search could end elsewhere."]}, "run_times": ["structure search with the learned potential PET-MAD and D3 (206 atoms): 647 s on 16 vCPUs (AMD EPYC).", "r²SCAN+rVV10 potentials and edges of a bulk crystal in our DFT code, 2 runs (4 to 10 atoms): 6 to 8 s each on 16 vCPUs (AMD EPYC).", "HSE06 band edges of a bulk crystal in our DFT code, 2 runs (4 to 10 atoms): 16 to 26 s each on 16 vCPUs (AMD EPYC, Intel Xeon).", "r²SCAN+rVV10 relaxation of a slab in our DFT code, 7 runs (56 to 206 atoms): 51 to 4,350 s each on 16 vCPUs (AMD EPYC, Intel Xeon).", "r²SCAN+rVV10 single point of a slab in our DFT code, 5 runs (56 to 206 atoms): 47 to 1,168 s each on 16 vCPUs (AMD EPYC, Intel Xeon)."]}